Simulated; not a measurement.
{"formula": "In5GaS7", "space_group": "P2_1/m", "property": "Bader charges", "method": {"name": "r²SCAN, with Bader's analysis of the density", "program": "our DFT code", "known_error": "In our tests on over 100 crystals, our DFT code's and VASP's mean charges of an element differed by 0.01 e in the median, and by about 0.3 e at most, in perchlorates, where our DFT code's match a calculation with all the electrons."}, "notes": ["Sites are numbered by element in the order of the structure's list, and are given only where an element's atoms differ by 0.05 e or more.", "A Bader charge is not an oxidation state: in a salt it's usually smaller, and in an alloy it also counts how the atoms share the space.", "Our own script averages the atoms' charges, and gives any maximum of the density on a bond between two like atoms of a non-metal or metalloid to those atoms."], "structure": {"cell": {"a": 9.117, "b": 3.886, "c": 17.179, "beta": 101.75}, "sites": [["In", "2e", 0.0253, 0.25, 0.105], ["In", "2e", 0.0782, 0.25, 0.6308], ["In", "2e", 0.327, 0.25, 0.9683], ["In", "2e", 0.6435, 0.25, 0.4513], ["In", "2e", 0.8145, 0.25, 0.6884], ["Ga", "2e", 0.4663, 0.25, 0.7805], ["S", "2e", 0.1165, 0.25, 0.8461], ["S", "2e", 0.1674, 0.25, 0.5004], ["S", "2e", 0.2453, 0.25, 0.2273], ["S", "2e", 0.5347, 0.25, 0.0916], ["S", "2e", 0.5592, 0.25, 0.5903], ["S", "2e", 0.7407, 0.25, 0.3173], ["S", "2e", 0.8315, 0.25, 0.9685]], "relaxed_in": "r²SCAN", "starting_structure": "a guess, made by putting other elements into another crystal's structure, and relaxing or resizing it with learned potentials"}, "values": {"mean_charges_e": {"In": 1.25, "Ga": 0.68, "S": -0.99}, "charges_of_unlike_sites_e": {"In1": 1.43, "In2": 1.0, "In3": 1.42, "In4": 1.44, "In5": 0.97, "S1": -0.96, "S2": -0.99, "S3": -0.95, "S4": -0.98, "S5": -1.01, "S6": -1.0, "S7": -1.05}, "mean_basin_volumes_Å3": {"In": 17.6, "Ga": 22.0, "S": 26.9}}, "ground_state": {"method": "r²SCAN", "program": "our DFT code", "energy_above_hull_meV_per_atom": 67, "magnetic_order": "none"}, "notes_on_the_results": {"notes": ["The remaining notes are on the crystal's structure and ground state.", "At its size, the gap in r²SCAN is typically 20 to 40% too narrow, by our tests, and can be under half the real one."]}, "run_times": {"this_property": ["Our DFT code, r²SCAN single point with Bader charges (26 atoms, 72 k-points): 24 s on 16 vCPUs (AMD EPYC)."]}}